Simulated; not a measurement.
{"material": "C2/m TaAs₂(20-1) on Pnma Sr₃SiO(100)", "family": "metals on semiconductors and insulators", "design": {"substrate": "Sr3SiO", "film": "TaAs2", "fit": 1}, "method": "One abrupt interface between two stoichiometric slabs in vacuum, at 0 K, with the film strained to the substrate. Indices are on the axes of each space group's standard setting. Each crystal was relaxed beforehand in r²SCAN+rVV10 in VASP. The learned potential PET-MAD ranked its faces and endings, and with D3 chose the arrangement, and but for magnetic metals and some other magnets set the film's thinning and inner displacements and each slab's far face, which DFT holds as they are. r²SCAN+rVV10 in our DFT code (PAW, 480 eV, dipole correction) relaxed up to 6 Å on each side of the interface, and the same atoms of each slab alone, for up to three pairs of endings. The values are those of the pair with the highest work of separation less the cost of its two cuts, which is the potential's less what the bare slabs gain in DFT. Band edges are those of the unstrained bulk crystals in HSE06, plus any spin–orbit shift from r²SCAN in VASP, lined up by the atoms' potentials in each slab's middle, and followed to the interface along any field there.", "check_against_measurements": {"summary": "The barriers were compared with published measurements on 249 pairs, whatever face was measured and with a pair's two barriers related by its measured gap, and were 0.45 eV off for electrons and 0.53 for holes (root mean square), with the largest misses on wide gaps. Their differences between two substrates under one metal beat predicting none, though for electrons only narrowly without the gaps of over 5 eV, but those between two metals on one substrate didn't: they were 0.44 eV off against 0.38, though 70% of those measured at 0.2 eV or more had the right sign. The works were compared with those of 62 pairs, mostly from liquid drops on ceramics or glass and then raised by 28% (the median by which the solid metals' calculated surface energies exceed their liquids' measured surface tensions), and were 0.76 J/m² too high on average, most of all on nitrides, SiC and diamond, and their differences were worse than predicting none (1.04 against 0.54 J/m²). The dipole is unchecked. Where two metals' barriers were calculated to differ by 0.65 eV or more, the measured difference was typically a third of that, so a ranking of metals is the calculation's, and may not hold in real contacts. The 25 electron barriers that were calculated at 0.6 eV or less, with 1.5 eV or more for holes, were 0.5 eV too low on average. About a fifth of the library was added after this comparison: most of its magnets, ordered alloys and semimetals, every crystal of over 24 atoms, and those with Pr, Nd or a noble gas. Eleven electron barriers with those metals, seven of them Cr's, were then 0.77 eV off, or 0.43 without Cr on BN, which was 2.2 eV too low. Three more were stopped unfinished.", "properties": {"electron barrier": {"bar": "missed, with an error in a change of substrate of 0.63 eV, against a bar of 0.40 and 1.31 for predicting no change", "least_change_taken_as_resolved": "0.65 eV"}, "hole barrier": {"bar": "missed, with an error in a change of substrate of 0.80 eV, against a bar of 0.40 and 1.71 for predicting no change", "least_change_taken_as_resolved": "0.8 eV"}}, "failed": {"a barrier's change between two metals on one substrate": "an error of 0.44 eV, against a bar of 0.40 and 0.38 for predicting no change", "work of separation": "an error in a change of 1.04 J/m², against a bar of 0.45 and 0.54 for predicting no change"}}, "known_limit": "Against measurements of liquid metals on crystals with a gap, this method's works of separation did worse than predicting no change. They are those of ideal, clean faces, and can be many times the measured ones, above all on diamond, SiC and nitrides.", "warnings": ["Nothing tests how far the two crystals would react in time, or whether this interface could be grown. Other faces, endings or oxygen contents can give very different values."], "caution": "Some of these results are doubtful; see the notes after them.", "substrate": {"formula": "Sr3SiO", "space_group": "Pnma", "lattice_lengths_A": [7.107, 10.057, 7.12], "face": "(100)", "cells_in_the_ending": 1, "outer_planes_before_relaxing": "Sr₂, Sr₂Si₂O₂ at 1.6 Å", "on_the_relaxed_bare_face": "each element's outermost atom lies at a depth of 0.0 Å for Sr, 1.3 Å for O and 1.5 Å for Si", "hse06_gap_eV": 0.68, "r2scan_rvv10_gap_without_spin_orbit_coupling_eV": 0.47, "spin_orbit_coupling_included": true, "bare_ionisation_energy_eV": 2.02, "bare_electron_affinity_eV": 1.34}, "film": {"formula": "TaAs2", "space_group": "C2/m", "lattice_lengths_A": [9.348, 3.406, 7.78], "face": "(20-1)", "cells_in_the_ending": 1, "outer_planes_before_relaxing": "As₂, Ta at 0.8 Å, Ta at 1.9 Å, As₂ at 2.6 Å", "on_the_relaxed_bare_face": "each element's outermost atom lies at a depth of 0.0 Å for As and 1.0 Å for Ta", "note": "The lattice lengths are the unstrained crystal's, and the bare levels the strained film's.", "bare_work_function_eV": 5.12}, "fit": "6 cells of TaAs₂(20-1) on 2 of Sr₃SiO(100), with [010] along [010], in 143.2 Å² and 248 atoms; the film is strained by +4.7% and −1.6% in the plane and −0.4% along its normal", "values": {"electron_barrier_eV": 0.83, "hole_barrier_eV": -0.14, "work_of_separation_J_per_m2": 1.38, "shortest_distance_across_A": 2.48, "interface_dipole_eV": 2.95}, "standard_errors": {"electron_barrier_eV": 0.2, "hole_barrier_eV": 0.2, "interface_dipole_eV": 0.2}, "definitions": {"electron_barrier_eV": "The substrate's conduction edge less the Fermi level.", "hole_barrier_eV": "The Fermi level less the substrate's valence edge.", "work_of_separation_J_per_m2": "The energy to part the interface into two relaxed slabs, with the film still strained.", "shortest_distance_across_A": "The shortest distance between an atom of the substrate and one of the film.", "interface_dipole_eV": "How far joining raises the film's levels against the substrate's, from where a common vacuum level puts them.", "standard_errors": "Rough allowances for tied endings, a field in a slab, charge in r²SCAN's bands or a semimetal's gap on the k-mesh. They aren't statistical, and leave out the method's own error."}, "search": ["the learned potential PET-MAD, with D3's dispersion, relaxed 32 placings, and has a work of separation of 1.59 J/m² for this one", "Sr₃SiO ends, before relaxing and in one cell of its face, in Sr₂, Sr₂Si₂O₂ at 1.6 Å", "TaAs₂ ends, before relaxing and in one cell of its face, in As₂, Ta at 0.8 Å, Ta at 1.9 Å, As₂ at 2.6 Å"], "other_endings": [], "bonding": "shortest distance across 2.48 Å (As–Si, the film's atom first); contacts within 1.17 times their covalent radii and 0.7 Å of both atoms' shortest: As–Si 0.7 per nm² at 2.48 Å, As–Sr 12.6 per nm² at 2.96–3.60 Å, Ta–Sr 0.7 per nm² at 4.06 Å", "structure": {"cell_A": [[0.0, 10.057, 0.0], [-14.241, 0.0, 0.0], [0.0, 0.0, 51.2]], "symbols": "Sr Sr Si Sr O O Sr Si Sr Sr Sr Sr Si Sr O O Sr Si Sr Sr Sr Sr Si Sr O O Sr Si Sr Sr Sr Sr Si Sr O O Sr Si Sr Sr Sr Sr Si Sr O O Sr Si Sr Sr Sr Sr Si Sr O O Sr Si Sr Sr Sr Sr Si Sr O O Sr Si Sr Sr Sr Sr Si Sr O O Sr Si Sr Sr Sr Sr Si Sr O O Sr Si Sr Sr Sr Sr Si Sr O O Sr Si Sr Sr Sr Sr Si Sr O O Sr Si Sr Sr Sr Sr Si Sr O O Sr Si Sr Sr Sr Sr Si Sr O O Sr Si Sr Sr Sr Sr Si Sr O O Sr Si Sr Sr As As Ta Ta As As As As Ta Ta As As As As Ta Ta As As As As Ta Ta As As As As Ta Ta As As As As Ta Ta As As As As Ta Ta As As As As Ta Ta As As As As Ta Ta As As As As Ta Ta As As As As Ta Ta As As As As Ta Ta As As As As Ta Ta As As As As Ta Ta As As As As Ta Ta As As As As Ta Ta As As As As Ta Ta As As As As Ta Ta As As", "substrate_atoms": 140, "positions_from_the_learned_potential_A": [[-5.84, 0.06, 6.56], [-5.84, 4.97, 6.56], [-14.02, 7.54, 8.0], [-3.19, 2.52, 7.63], [-3.74, 0.05, 7.85], [-3.74, 4.97, 7.85], [-3.62, 7.54, 7.88], [-7.0, 2.51, 8.11], [-1.55, 9.89, 9.3], [-1.54, 5.19, 9.3], [-5.08, 0.25, 9.92], [-5.08, 4.78, 9.91], [-3.49, 7.54, 11.27], [-0.38, 2.51, 11.4], [-7.13, 0.01, 11.41], [-7.13, 5.01, 11.41], [-6.79, 7.54, 11.38], [-3.55, 2.52, 11.57], [-1.96, 9.77, 12.99], [-1.96, 5.32, 12.99], [-5.52, 0.29, 13.34], [-5.52, 4.74, 13.34], [-0.02, 7.54, 14.82], [-3.16, 2.51, 14.9], [-3.56, 0.0, 14.94], [-3.56, 5.03, 14.94], [-3.96, 7.54, 14.99], [-7.1, 2.51, 15.06], [-1.6, 9.77, 16.54], [-1.6, 5.32, 16.54], [-5.16, 0.29, 16.89], [-5.16, 4.74, 16.89], [-3.54, 7.54, 18.38], [-0.4, 2.51, 18.45], [-7.12, 0.0, 18.49], [-7.12, 5.03, 18.49], [-6.72, 7.54, 18.54], [-3.58, 2.51, 18.61], [-1.96, 9.77, 20.09], [-1.96, 5.32, 20.09], [-5.52, 0.29, 20.45], [-5.52, 4.74, 20.45], [-0.02, 7.54, 21.93], [-3.16, 2.51, 22.0], [-3.56, 0.0, 22.05], [-3.56, 5.03, 22.05], [-3.96, 7.54, 22.09], [-7.1, 2.51, 22.17], [-1.6, 9.77, 23.65], [-1.6, 5.32, 23.65], [-5.16, 0.29, 24.0], [-5.16, 4.74, 24.0], [-3.56, 7.54, 25.3], [-0.29, 2.51, 25.64], [-7.11, 10.06, 25.53], [-7.1, 5.04, 25.53], [-6.73, 7.55, 25.61], [-3.5, 2.51, 25.59], [-2.11, 9.72, 27.16], [-2.11, 5.35, 27.17], [-5.51, 0.2, 27.68], [-5.52, 4.84, 27.66], [-0.06, 7.54, 28.74], [-3.85, 2.57, 29.89], [-3.52, 9.93, 29.11], [-3.52, 5.1, 29.11], [-4.29, 7.55, 29.77], [-7.27, 2.52, 28.89], [-1.46, 9.77, 30.54], [-1.44, 5.33, 30.55], [-12.96, 0.06, 6.56], [-12.96, 4.97, 6.56], [-6.9, 7.54, 8.0], [-10.31, 2.52, 7.63], [-10.86, 0.05, 7.85], [-10.86, 4.97, 7.85], [-10.74, 7.54, 7.88], [-14.12, 2.51, 8.11], [-8.67, 9.89, 9.3], [-8.66, 5.19, 9.3], [-12.2, 0.25, 9.92], [-12.2, 4.78, 9.91], [-10.61, 7.54, 11.27], [-7.51, 2.51, 11.4], [-0.01, 0.01, 11.41], [-0.01, 5.01, 11.41], [-13.91, 7.54, 11.38], [-10.67, 2.52, 11.57], [-9.08, 9.77, 12.99], [-9.08, 5.32, 12.99], [-12.64, 0.29, 13.34], [-12.64, 4.74, 13.34], [-7.15, 7.54, 14.82], [-10.28, 2.51, 14.9], [-10.68, 0.0, 14.94], [-10.68, 5.03, 14.94], [-11.08, 7.54, 14.99], [-14.22, 2.51, 15.06], [-8.72, 9.77, 16.54], [-8.72, 5.32, 16.54], [-12.28, 0.29, 16.89], [-12.28, 4.74, 16.89], [-10.66, 7.54, 18.38], [-7.52, 2.51, 18.45], [0.0, 0.0, 18.49], [0.0, 5.03, 18.49], [-13.84, 7.54, 18.54], [-10.71, 2.51, 18.61], [-9.08, 9.77, 20.09], [-9.08, 5.32, 20.09], [-12.64, 0.29, 20.45], [-12.64, 4.74, 20.45], [-7.15, 7.54, 21.93], [-10.28, 2.51, 22.0], [-10.68, 0.0, 22.05], [-10.68, 5.03, 22.05], [-11.08, 7.54, 22.09], [-14.22, 2.51, 22.17], [-8.72, 9.77, 23.65], [-8.72, 5.32, 23.65], [-12.28, 0.29, 24.0], [-12.28, 4.74, 24.0], [-10.67, 7.54, 25.3], [-7.49, 2.51, 25.64], [-14.24, 0.02, 25.6], [-14.23, 5.01, 25.6], [-13.85, 7.54, 25.61], [-10.76, 2.52, 25.64], [-9.18, 9.78, 27.16], [-9.18, 5.32, 27.15], [-12.62, 0.09, 27.77], [-12.62, 4.95, 27.77], [-7.27, 7.55, 28.72], [-10.65, 2.53, 29.5], [-10.57, 10.0, 29.08], [-10.57, 5.08, 29.08], [-11.16, 7.55, 29.88], [-14.19, 2.52, 29.45], [-8.37, 9.95, 30.5], [-8.36, 5.15, 30.5], [-2.78, 0.84, 44.64], [-13.17, 0.84, 44.34], [-0.9, 9.22, 43.7], [-10.92, 0.84, 42.74], [-12.94, 9.22, 42.18], [-1.79, 0.84, 41.84], [-10.66, 0.84, 40.01], [-13.72, 9.21, 39.77], [-1.5, 0.84, 39.18], [-11.56, 9.22, 38.1], [-13.59, 0.84, 37.5], [-2.39, 9.22, 37.26], [-11.23, 9.23, 35.46], [-0.1, 0.93, 35.01], [-2.12, 9.24, 34.55], [-12.12, 0.91, 33.46], [-14.03, 9.23, 32.99], [-3.19, 0.92, 32.67], [-9.9, 2.51, 44.64], [-6.05, 2.52, 44.34], [-8.02, 0.84, 43.7], [-3.8, 2.51, 42.74], [-5.82, 0.84, 42.18], [-8.91, 2.52, 41.84], [-3.54, 2.52, 40.01], [-6.6, 0.83, 39.77], [-8.62, 2.52, 39.18], [-4.44, 0.83, 38.1], [-6.47, 2.52, 37.5], [-9.52, 0.84, 37.26], [-4.16, 0.81, 35.49], [-7.26, 2.51, 35.17], [-9.24, 0.8, 34.53], [-5.04, 2.51, 33.67], [-6.89, 0.85, 32.97], [-9.98, 2.51, 32.61], [-2.78, 7.54, 44.64], [-13.17, 7.55, 44.34], [-0.9, 5.87, 43.7], [-10.92, 7.54, 42.74], [-12.94, 5.87, 42.18], [-1.79, 7.54, 41.84], [-10.66, 7.55, 40.01], [-13.72, 5.85, 39.77], [-1.5, 7.55, 39.18], [-11.56, 5.86, 38.1], [-13.59, 7.54, 37.5], [-2.39, 5.87, 37.26], [-11.22, 5.85, 35.46], [-0.13, 7.54, 35.17], [-2.12, 5.84, 34.55], [-12.15, 7.54, 33.68], [-14.03, 5.85, 33.0], [-3.02, 7.54, 32.6], [-9.9, 9.22, 44.64], [-6.05, 9.22, 44.34], [-8.02, 7.55, 43.7], [-3.8, 9.22, 42.74], [-5.82, 7.54, 42.18], [-8.91, 9.22, 41.84], [-3.54, 9.22, 40.01], [-6.6, 7.53, 39.77], [-8.62, 9.22, 39.18], [-4.44, 7.54, 38.1], [-6.47, 9.22, 37.5], [-9.53, 7.54, 37.24], [-4.14, 7.54, 35.44], [-7.2, 9.18, 35.08], [-9.21, 7.54, 34.5], [-4.99, 9.21, 33.57], [-6.85, 7.54, 32.62], [-10.36, 9.17, 32.63], [-2.78, 4.19, 44.64], [-13.17, 4.2, 44.34], [-0.9, 2.52, 43.7], [-10.92, 4.19, 42.74], [-12.94, 2.51, 42.18], [-1.79, 4.19, 41.84], [-10.66, 4.2, 40.01], [-13.72, 2.5, 39.77], [-1.5, 4.19, 39.18], [-11.56, 2.51, 38.1], [-13.59, 4.19, 37.5], [-2.4, 2.51, 37.28], [-11.25, 2.51, 35.38], [-0.09, 4.09, 35.0], [-2.2, 2.51, 34.61], [-12.12, 4.13, 33.46], [-13.23, 2.51, 31.63], [-3.18, 4.11, 32.67], [-9.9, 5.86, 44.64], [-6.05, 5.87, 44.34], [-8.02, 4.19, 43.7], [-3.8, 5.87, 42.74], [-5.82, 4.19, 42.18], [-8.91, 5.87, 41.84], [-3.54, 5.87, 40.01], [-6.6, 4.18, 39.77], [-8.62, 5.87, 39.18], [-4.44, 4.19, 38.1], [-6.47, 5.87, 37.5], [-9.52, 4.18, 37.26], [-4.16, 4.22, 35.49], [-7.2, 5.9, 35.08], [-9.24, 4.23, 34.53], [-4.99, 5.88, 33.57], [-6.89, 4.17, 32.96], [-10.36, 5.92, 32.63]], "relaxed_positions_A": [[-5.84, 0.06, 6.56], [-5.84, 4.97, 6.56], [-14.02, 7.54, 8.0], [-3.19, 2.52, 7.63], [-3.74, 0.05, 7.85], [-3.74, 4.97, 7.85], [-3.62, 7.54, 7.88], [-7.0, 2.51, 8.11], [-1.55, 9.89, 9.3], [-1.54, 5.19, 9.3], [-5.08, 0.25, 9.92], [-5.08, 4.78, 9.91], [-3.49, 7.54, 11.27], [-0.38, 2.51, 11.4], [-7.13, 0.01, 11.41], [-7.13, 5.01, 11.41], [-6.79, 7.54, 11.38], [-3.55, 2.52, 11.57], [-1.96, 9.77, 12.99], [-1.96, 5.32, 12.99], [-5.52, 0.29, 13.34], [-5.52, 4.74, 13.34], [-0.02, 7.54, 14.82], [-3.16, 2.51, 14.9], [-3.56, 0.0, 14.94], [-3.56, 5.03, 14.94], [-3.96, 7.54, 14.99], [-7.1, 2.51, 15.06], [-1.6, 9.77, 16.54], [-1.6, 5.32, 16.54], [-5.16, 0.29, 16.89], [-5.16, 4.74, 16.89], [-3.54, 7.54, 18.38], [-0.4, 2.51, 18.45], [-7.12, 0.0, 18.49], [-7.12, 5.03, 18.49], [-6.72, 7.54, 18.54], [-3.58, 2.51, 18.61], [-1.96, 9.77, 20.09], [-1.96, 5.32, 20.09], [-5.52, 0.29, 20.45], [-5.52, 4.74, 20.45], [-0.02, 7.54, 21.93], [-3.16, 2.51, 22.0], [-3.56, 0.0, 22.05], [-3.56, 5.03, 22.05], [-3.96, 7.54, 22.09], [-7.1, 2.51, 22.17], [-1.6, 9.77, 23.65], [-1.6, 5.32, 23.65], [-5.16, 0.29, 24.0], [-5.16, 4.74, 24.0], [-3.56, 7.54, 25.34], [-0.29, 2.51, 25.67], [-7.09, 10.05, 25.53], [-7.09, 5.03, 25.53], [-6.76, 7.54, 25.58], [-3.52, 2.51, 25.65], [-2.08, 9.77, 27.17], [-2.08, 5.31, 27.17], [-5.49, 0.19, 27.63], [-5.49, 4.84, 27.62], [-0.08, 7.54, 28.68], [-3.69, 2.53, 29.75], [-3.52, 9.96, 29.1], [-3.52, 5.11, 29.1], [-4.25, 7.54, 29.69], [-7.42, 2.52, 28.76], [-1.41, 9.76, 30.53], [-1.41, 5.32, 30.53], [-12.96, 0.06, 6.56], [-12.96, 4.97, 6.56], [-6.9, 7.54, 8.0], [-10.31, 2.52, 7.63], [-10.86, 0.05, 7.85], [-10.86, 4.97, 7.85], [-10.74, 7.54, 7.88], [-14.12, 2.51, 8.11], [-8.67, 9.89, 9.3], [-8.66, 5.19, 9.3], [-12.2, 0.25, 9.92], [-12.2, 4.78, 9.91], [-10.61, 7.54, 11.27], [-7.51, 2.51, 11.4], [-0.01, 0.01, 11.41], [-0.01, 5.01, 11.41], [-13.91, 7.54, 11.38], [-10.67, 2.52, 11.57], [-9.08, 9.77, 12.99], [-9.08, 5.32, 12.99], [-12.64, 0.29, 13.34], [-12.64, 4.74, 13.34], [-7.15, 7.54, 14.82], [-10.28, 2.51, 14.9], [-10.68, 0.0, 14.94], [-10.68, 5.03, 14.94], [-11.08, 7.54, 14.99], [-14.22, 2.51, 15.06], [-8.72, 9.77, 16.54], [-8.72, 5.32, 16.54], [-12.28, 0.29, 16.89], [-12.28, 4.74, 16.89], [-10.66, 7.54, 18.38], [-7.52, 2.51, 18.45], [0.0, 0.0, 18.49], [0.0, 5.03, 18.49], [-13.84, 7.54, 18.54], [-10.71, 2.51, 18.61], [-9.08, 9.77, 20.09], [-9.08, 5.32, 20.09], [-12.64, 0.29, 20.45], [-12.64, 4.74, 20.45], [-7.15, 7.54, 21.93], [-10.28, 2.51, 22.0], [-10.68, 0.0, 22.05], [-10.68, 5.03, 22.05], [-11.08, 7.54, 22.09], [-14.22, 2.51, 22.17], [-8.72, 9.77, 23.65], [-8.72, 5.32, 23.65], [-12.28, 0.29, 24.0], [-12.28, 4.74, 24.0], [-10.65, 7.54, 25.34], [-7.44, 2.51, 25.56], [-14.22, 0.01, 25.59], [-14.22, 5.01, 25.59], [-13.87, 7.54, 25.57], [-10.72, 2.51, 25.66], [-9.16, 9.85, 27.16], [-9.16, 5.24, 27.16], [-12.61, 0.07, 27.74], [-12.61, 4.96, 27.74], [-7.35, 7.54, 28.73], [-10.71, 2.52, 29.5], [-10.57, 10.01, 29.07], [-10.57, 5.08, 29.07], [-11.05, 7.54, 29.78], [-14.31, 2.52, 29.36], [-8.39, 9.99, 30.51], [-8.39, 5.1, 30.51], [-2.81, 0.84, 44.66], [-13.2, 0.84, 44.37], [-0.93, 9.22, 43.73], [-10.94, 0.84, 42.76], [-12.97, 9.22, 42.2], [-1.82, 0.84, 41.86], [-10.69, 0.84, 40.03], [-13.75, 9.21, 39.79], [-1.53, 0.84, 39.2], [-11.59, 9.22, 38.12], [-13.61, 0.84, 37.53], [-2.46, 9.22, 37.3], [-11.23, 9.23, 35.47], [-0.11, 0.89, 35.05], [-2.16, 9.23, 34.57], [-12.15, 0.88, 33.49], [-14.03, 9.21, 32.95], [-3.15, 0.92, 32.69], [-9.93, 2.51, 44.66], [-6.08, 2.52, 44.37], [-8.05, 0.84, 43.73], [-3.82, 2.52, 42.76], [-5.85, 0.84, 42.2], [-8.94, 2.52, 41.86], [-3.57, 2.52, 40.03], [-6.63, 0.83, 39.79], [-8.65, 2.52, 39.2], [-4.47, 0.84, 38.12], [-6.49, 2.52, 37.53], [-9.59, 0.84, 37.29], [-4.14, 0.81, 35.49], [-7.26, 2.51, 35.17], [-9.28, 0.82, 34.54], [-5.03, 2.52, 33.68], [-6.89, 0.86, 32.93], [-10.06, 2.52, 32.62], [-2.81, 7.54, 44.66], [-13.2, 7.55, 44.37], [-0.93, 5.87, 43.73], [-10.94, 7.54, 42.76], [-12.97, 5.87, 42.2], [-1.82, 7.55, 41.86], [-10.69, 7.55, 40.03], [-13.75, 5.86, 39.79], [-1.53, 7.55, 39.2], [-11.59, 5.86, 38.12], [-13.61, 7.55, 37.53], [-2.45, 5.87, 37.3], [-11.23, 5.85, 35.47], [-0.15, 7.54, 35.18], [-2.16, 5.86, 34.57], [-12.16, 7.54, 33.68], [-14.04, 5.88, 32.96], [-3.06, 7.54, 32.6], [-9.93, 9.22, 44.66], [-6.08, 9.22, 44.37], [-8.05, 7.55, 43.73], [-3.82, 9.22, 42.76], [-5.85, 7.54, 42.2], [-8.94, 9.22, 41.86], [-3.57, 9.22, 40.03], [-6.63, 7.53, 39.79], [-8.65, 9.22, 39.2], [-4.47, 7.54, 38.12], [-6.49, 9.22, 37.53], [-9.59, 7.54, 37.28], [-4.12, 7.54, 35.45], [-7.22, 9.2, 35.11], [-9.25, 7.54, 34.54], [-5.0, 9.21, 33.59], [-6.87, 7.54, 32.67], [-10.34, 9.17, 32.65], [-2.81, 4.19, 44.66], [-13.2, 4.2, 44.37], [-0.93, 2.52, 43.73], [-10.94, 4.19, 42.76], [-12.97, 2.51, 42.2], [-1.82, 4.19, 41.86], [-10.69, 4.2, 40.03], [-13.75, 2.5, 39.79], [-1.53, 4.2, 39.2], [-11.59, 2.51, 38.12], [-13.61, 4.19, 37.53], [-2.48, 2.52, 37.31], [-11.26, 2.51, 35.41], [-0.11, 4.14, 35.05], [-2.21, 2.52, 34.63], [-12.15, 4.15, 33.49], [-13.2, 2.51, 31.58], [-3.15, 4.11, 32.69], [-9.93, 5.87, 44.66], [-6.08, 5.87, 44.37], [-8.05, 4.19, 43.73], [-3.82, 5.87, 42.76], [-5.85, 4.19, 42.2], [-8.94, 5.87, 41.86], [-3.57, 5.87, 40.03], [-6.63, 4.18, 39.79], [-8.65, 5.87, 39.2], [-4.47, 4.19, 38.12], [-6.49, 5.87, 37.53], [-9.59, 4.19, 37.29], [-4.14, 4.22, 35.49], [-7.22, 5.89, 35.11], [-9.28, 4.21, 34.54], [-5.0, 5.87, 33.59], [-6.89, 4.17, 32.93], [-10.34, 5.92, 32.65]], "largest_force_eV_per_A": 0.042}, "notes_on_the_results": {"warnings": ["The Fermi level has reached r²SCAN's own valence band, whose carriers hold it back, so the barriers are less sure. The edges are read just behind the relaxed atoms.", "A negative barrier's size isn't reliable, since the edges were corrected after the charge had settled, and the k-mesh misses the band's extremum. It means that there is little or no barrier, and that the other is about the gap.", "TaAs₂ has few states at its Fermi level, which its faces, strain or doping can therefore move, and it's calculated without spin–orbit coupling.", "The joined cell has rearranged, moving an atom of As in TaAs₂ by 1.7 Å, and another search could end elsewhere."]}, "run_times": ["structure search with the learned potential PET-MAD and D3 (248 atoms): 336 s on 16 vCPUs (AMD EPYC).", "r²SCAN+rVV10 potentials and edges of a bulk crystal in our DFT code (20 atoms): 8 s on 16 vCPUs (AMD EPYC).", "HSE06 band edges of a bulk crystal in our DFT code (20 atoms): 11 s on 60 vCPUs (AMD EPYC).", "r²SCAN+rVV10 relaxation of a slab in our DFT code, 3 runs (108 to 248 atoms): 256 to 1,499 s each on 16 vCPUs (AMD EPYC, Intel Xeon).", "r²SCAN+rVV10 single point of a slab in our DFT code (248 atoms): 553 s on 60 vCPUs (AMD EPYC).", "r²SCAN+rVV10 single point of a slab in our DFT code, 2 runs (108 to 140 atoms): 126 to 189 s each on 16 vCPUs (AMD EPYC, Intel Xeon)."]}